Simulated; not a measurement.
{"formula": "Mn2Pt9Al", "space_group": "P4/mmm", "property": "magnetocrystalline anisotropy and orbital moments", "method": {"name": "r²SCAN with spin–orbit coupling, in the projected form, by second variation, summed by tetrahedra", "program": "dft", "known_error": "On 20 ferromagnetic metals in our tests, given their measured structures and orders, it had the measured easy direction for 16 and the anisotropy constant within a factor of two for 10, but another order can reverse its sign. r²SCAN has no unique form for spins that can tilt. On 60 random magnets with small cells, in the DFT code but with smearing, older PAW data and coarser k-meshes, the spin–orbit part in its multicollinear form, which we trust less, differed from the projected form's by a median of 21%, and had the other sign for 6. In the projected form, second variation came within 10% of self-consistent runs for 56 of the 58 of those that had both."}, "notes": ["With so heavy an element, second variation can be a third off a self-consistent result.", "The anisotropy is for 0 K, and includes the dipolar energy. We haven't tested the orbital moments against measurements.", "An element's sites are numbered as they come in the structure.", "The remaining notes are on the crystal's structure and ground state.", "r²SCAN can give a metal moments that are too large, or that the real one lacks, and can choose the wrong order."], "caution": "Some of these results are doubtful; see the notes after them.", "values": {"anisotropy_constant_MJ_per_m3": 0.34, "anisotropy_energy_meV_per_magnetic_atom": 0.19, "easy_axis": "c", "direction_is_clear_of_the_k_point_error": false, "spin_magnetisation_T": 0.59, "orbital_moments_μB": {"spins along c": {"Mn": 0.022, "Pt2": 0.014, "Pt3": 0.026, "Pt4": 0.005, "Al": 0.001}, "spins along a": {"Mn": 0.025, "Pt2": 0.021, "Pt3": 0.015, "Pt4": 0.002, "Al": 0.002}}}, "structure": {"cell": {"a": 3.908, "c": 11.678}, "sites": [["Mn", "2g", 0, 0, 0.333], ["Pt", "1c", 0.5, 0.5, 0], ["Pt", "2e", 0, 0.5, 0.5], ["Pt", "2h", 0.5, 0.5, 0.3319], ["Pt", "4i", 0, 0.5, 0.1644], ["Al", "1a", 0, 0, 0]], "relaxed_in": "r²SCAN", "starting_structure": "a guess, made by putting other elements into a known structure and scaling its cell"}, "ground_state": {"method": "r²SCAN", "program": "dft", "energy_above_hull_meV_per_atom": 8, "magnetic_order": "ferromagnetic"}, "notes_on_the_results": {"notes": ["Spin–orbit coupling is added to the collinear state by second variation. In r²SCAN the spin moments within atomic spheres are Mn 4.06, Pt2 0.21, Pt3 0.19, Pt4 0.08 μB.", "The easy axis comes out as c. Spins at right angles to it, along a, cost 0.187 meV per magnetic atom more, so K = 0.336 MJ/m³, to within about 0.213 from the k-points and how they are summed. K is too near its error, so which direction is easier isn't settled.", "In meV per magnetic atom, the energy along a less that along c is made of +0.091 from spin–orbit coupling in second variation with smearing, +0.137 from removing the smearing and −0.041 from the dipolar fields between the atoms (without a sample's shape). Half the change in each element's spin–orbit energy is Mn +0.076, Pt −0.074, Al +0.000. That splits what two elements cause together equally between them, and would add up to the first part if second order were exact. Here the shares add up to +0.002, which is far from it, so they are at best a rough guide to which element causes the anisotropy.", "Orbital moments are means over a site's atoms, projected on orthogonalised (Löwdin) atomic orbitals, in second variation, and positive where parallel to the atom's spin.", "The anisotropy field 2|K|/M would be 1.42 T and the hardness 1.10, but no field, magnetic hardness or energy product is given as a value, since K's sign isn't settled.", "The dipolar part is summed over the spin density of the run without spin–orbit coupling. It leaves out each atom's field on itself, taking an atom to be all the points that lie nearest to it.", "In its projected form, r²SCAN sees the spin density only along the direction that is being tested, so a tilt of the spins away from that direction has no exchange field.", "By the DFT code's own check, second variation's spin–orbit part may be off even in sign, through terms of higher order in the coupling or too coarse a k-mesh.", "The finest k-mesh has 5,400 points. The directions' energies are summed on it by tetrahedra, which have no smearing but converge more slowly with the k-mesh. The density, the spin and orbital moments and the elements' shares have a Gaussian smearing of 0.1 eV. The PAW data and the cutoff, of 627 eV, are the defaults of the DFT code."]}, "run_times": {"this_property": ["r²SCAN single point (12 atoms, 200 k-points, spin-polarised): 41 s on 4 vCPUs (Intel Xeon).", "NumPy and SciPy, dipolar sum over the spin density: 10 s on 4 vCPUs (Intel Xeon).", "r²SCAN single point with force-theorem magnetic anisotropy, continued from the converged state, 2 runs (12 atoms, 200 k-points, spin-polarised): 5.4 min (1,600-point k-mesh for the non-self-consistent bands) and 12 min (5,400-point k-mesh for the non-self-consistent bands) on 4 vCPUs (Intel Xeon).", "Together these used 73 vCPU-minutes."]}}